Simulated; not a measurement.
{"formula": "Sc2AuZn3", "space_group": "Pmm2", "property": "Bader charges", "method": {"name": "r²SCAN, with Bader's analysis of the density", "program": "our DFT code", "known_error": "In our tests on over 100 crystals, our DFT code's and VASP's mean charges of an element differed by 0.01 e in the median, and by about 0.3 e at most, in perchlorates, where our DFT code's match a calculation with all the electrons."}, "notes": ["Sites are numbered by element in the order of the structure's list, and are given only where an element's atoms differ by 0.05 e or more.", "A Bader charge is not an oxidation state: in a salt it's usually smaller, and in an alloy it also counts how the atoms share the space.", "Our own script averages the atoms' charges, and gives any maximum of the density on a bond between two like atoms of a non-metal or metalloid to those atoms.", "Electrons between the atoms, as in an electride, count as an atom's unless the density has a maximum there.", "The values leave out spin–orbit coupling."], "structure": {"cell": {"a": 3.187, "b": 4.36, "c": 7.587}, "sites": [["Sc", "1a", 0, 0, 0], ["Sc", "1b", 0, 0.5, 0.4867], ["Au", "1c", 0.5, 0, 0.3293], ["Zn", "1c", 0.5, 0, 0.6694], ["Zn", "1d", 0.5, 0.5, 0.1492], ["Zn", "1d", 0.5, 0.5, 0.8244]], "relaxed_in": "r²SCAN", "starting_structure": "a guess, made by putting other elements into a known structure and scaling its cell"}, "values": {"mean_charges_e": {"Sc": 1.58, "Au": -1.49, "Zn": -0.56}, "charges_of_unlike_sites_e": {"Zn1": -0.54, "Zn2": -0.42, "Zn3": -0.71}, "mean_basin_volumes_Å3": {"Sc": 11.6, "Au": 25.5, "Zn": 18.9}}, "ground_state": {"method": "r²SCAN", "program": "our DFT code", "energy_above_hull_meV_per_atom": 13, "magnetic_order": "none"}, "run_times": {"this_property": ["Our DFT code, r²SCAN single point with Bader charges (6 atoms, 840 k-points): 37 s on 4 vCPUs (Intel Xeon)."]}}